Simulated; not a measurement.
{"series": "Adsorption of SiH3(NMe2) on hydroxylated HfO₂, beyond DFT", "what_changes": "its form and face", "about": "These values are gathered from the members' own records, and the series may have further members that aren't given here. A pair of members is compared in the methods that have both. The methods disagree on it if two put it in opposite orders, each by more than any stated margin, and it's otherwise too close to tell if one is within that margin. Signs are counted likewise. A percentage is null where the mean size is within the margin. Agreement between methods doesn't show that they're right.", "quantities": [{"quantity": "adsorption energy, in eV", "methods_and_checks": ["Plane-wave PAW DFT, with one adsorbate in a periodic slab's cell. A learned potential proposed the poses, r²SCAN+rVV10 relaxed the best, and the other functionals took its lowest structure, which they relaxed again on metals and left as it was elsewhere, so another form may be lower in them. Each value is for the lowest structure found in which the adsorbate stays whole, counted from the clean slab and the free adsorbate, and is negative for binding. A member that reacted in every start, or in effect in its lowest structure, is missing. Reactions weren't searched for and no barrier was calculated, so a member with no remark on a lower product may be only metastable too. Members can also differ in their cell, as each one's coverage shows, and unlike surfaces in their slab's thickness and in how fully they're ended. The methods beyond DFT are single points on r²SCAN+rVV10's structures. The RPA takes the whole slab and PBEsol's orbitals, and rSE adds renormalised single excitations. A CCSD(T)-corrected value is RPA+rSE's on the slab, or failing that r²SCAN+rVV10's, plus CCSD(T)'s difference from it on a capped cluster."], "members": [{"member": "hydroxylated monoclinic HfO₂(-111), with 2.3 terminal OH and 2.3 bridging OH per nm²", "note": "0.8 per nm²; H bonded to the surface's Hf at 2.08 Å; in r²SCAN+rVV10 its class is unchecked against measurements; in RPA+rSE its class is unchecked against measurements", "RPA+rSE": -1.46, "RPA": -1.19, "r²SCAN+rVV10": -1.53, "rev-vdW-DF2": -1.1, "RPBE-D3": -0.95, "HSE06-D3": -1.71, "ωB97M-V": -1.52}, {"member": "amorphous HfO₂ with 6.7 OH per nm²", "note": "0.8 per nm²; N bonded to the surface's Hf at 2.60 Å, reaching below the outermost atoms; in r²SCAN+rVV10 its class is unchecked against measurements; in RPA+rSE its class is unchecked against measurements", "RPA+rSE": -1.12, "RPA": -0.83, "r²SCAN+rVV10": -1.05, "rev-vdW-DF2": -0.84, "RPBE-D3": -0.91, "HSE06-D3": -1.13, "ωB97M-V": -1.17}], "agreement": {"margin": 0.05, "all methods": {"on_each_member's_sign": {"agree": 2, "disagree": 0}, "on_each_pair's_order": {"agree": 0, "disagree": 0, "too_close_to_tell": 1}}, "RPA against RPA+rSE": {"on_each_member's_sign": {"agree": 2, "disagree": 0}, "on_each_pair's_order": {"agree": 1, "disagree": 0}, "mean_difference": 0.28, "mean_absolute_difference_as_percent_of_the_mean_size": 21.7, "mean_absolute_difference_in_changes_between_members_as_percent_of_their_mean_size": 5.9}, "r²SCAN+rVV10 against RPA+rSE": {"on_each_member's_sign": {"agree": 2, "disagree": 0}, "on_each_pair's_order": {"agree": 1, "disagree": 0}, "mean_difference": 0.0, "mean_absolute_difference_as_percent_of_the_mean_size": 5.4, "mean_absolute_difference_in_changes_between_members_as_percent_of_their_mean_size": 41.2}, "rev-vdW-DF2 against RPA+rSE": {"on_each_member's_sign": {"agree": 2, "disagree": 0}, "on_each_pair's_order": {"agree": 1, "disagree": 0}, "mean_difference": 0.32, "mean_absolute_difference_as_percent_of_the_mean_size": 24.8, "mean_absolute_difference_in_changes_between_members_as_percent_of_their_mean_size": 23.5}, "RPBE-D3 against RPA+rSE": {"on_each_member's_sign": {"agree": 2, "disagree": 0}, "on_each_pair's_order": {"agree": 0, "disagree": 0, "too_close_to_tell": 1}, "mean_difference": 0.36, "mean_absolute_difference_as_percent_of_the_mean_size": 27.9, "mean_absolute_difference_in_changes_between_members_as_percent_of_their_mean_size": 88.2}, "HSE06-D3 against RPA+rSE": {"on_each_member's_sign": {"agree": 2, "disagree": 0}, "on_each_pair's_order": {"agree": 1, "disagree": 0}, "mean_difference": -0.13, "mean_absolute_difference_as_percent_of_the_mean_size": 10.1, "mean_absolute_difference_in_changes_between_members_as_percent_of_their_mean_size": 70.6}, "ωB97M-V against RPA+rSE": {"on_each_member's_sign": {"agree": 2, "disagree": 0}, "on_each_pair's_order": {"agree": 1, "disagree": 0}, "mean_difference": -0.055, "mean_absolute_difference_as_percent_of_the_mean_size": 4.3, "mean_absolute_difference_in_changes_between_members_as_percent_of_their_mean_size": 2.9}}}]}